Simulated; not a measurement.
{"series": "Thermal ALD from Co2(CO)8 and Si2H6", "what_changes": "the film or its face", "about": "These values are gathered from the members' own records, and the series may have further members that aren't given here. A pair of members is compared in the methods that have both. The methods disagree on it if two put it in opposite orders, each by more than any stated margin, and it's otherwise too close to tell if one is within that margin. Signs are counted likewise. A percentage is null where the mean size is within the margin. Agreement between methods doesn't show that they're right.", "quantities": [{"quantity": "the lowest temperature at which the film grows, limited or not, in K", "methods_and_checks": ["Our own mean-field simulations of thermal ALD on one face of the film, every 25 °C from 50 to 650 °C, with rate constants from plane-wave DFT: rev-vdW-DF2's structures and vibrations, and each functional's single points. Doses are 10 Pa of the precursor for 2 s and 100 Pa of each co-reactant for 10 s. optB88-vdW is close kin to rev-vdW-DF2, and RPBE has no dispersion, which can give a molecule a false barrier to landing. The model has only the film's own surface and buries free carbon only where a quantity says so, so it can miss the decomposition that ends a real window. It assumes that by-products never return, so that an uphill cycle can run, that a dose of Si or B limits itself, and that just one layer of a compound film can react in a cycle, and mixes freely. It also assumes that H and a co-reactant's own species don't crowd the precursor's, though in DFT's layers they do. Many windows rest on that, so a note gives rev-vdW-DF2's value with shared crowding where it differs. Each cycle has its own list of steps, whose choice can change a carbon-bearing precursor's growth hundreds of times, and decide whether there is any. A full layer can jam, since a step's products need their whole size in it, which can give a false lack of growth. Growth can be very sensitive to those sizes: making one residue 7% smaller cut one cycle's a hundredfold, and giving fragments that differ only in H their own sizes, in place of one, moved some onsets by over 200 K, in several functionals alike. Growth counts as the film's where it's near its composition, the precursor doesn't go on depositing with its residues, and no one foreign solid stays favoured, with over one atom a nm² of its foreign elements on the face, through all the doses (in unlimited growth, the precursor's) of the last cycle, or of most of the last ones where they swing. One usually is after some dose, so a real film may be impure. Growth doesn't count as self-limited where a longer dose of the precursor, or of a co-reactant with Al or Zn, was found to raise the deposit steeply, to several layers. All four functionals put every checked deposition from a halide, a carbonyl or RuO4 too far uphill, by about half of its enthalpy's mean size, so a lack of growth, or etching, may be false even where they agree. This model missed our pass mark against published processes (70% of each outcome right, and temperatures within 50 K, better than guessing their median and 75% in order). So did an earlier version, whose cases guided its changes. It ran at its own doses, on flat faces, and is fitted to no case, but wasn't built blind to any. Growth counted, self-limited or not, at any temperature that the paper tried, unless one foreign solid stayed favoured. The figures are rev-vdW-DF2's. Its new cases are too few for a pass. Of 6 processes that grew the metal, it grew it in 3, but all of those are just old cases with one more dose. In 6 that grew an oxide or a nitride, it grew no metal, but nothing else either. For 7 precursors, its temperatures of decomposition were a mean 219 K from the published ones (42% of the absolute temperature; +162 K with its sign), or 120 K (23%; +40 K) if their carbon can become graphite, against 85 K for guessing their median. Many of the published ones are only upper bounds, and one is disputed. On the old cases, which are no test of the changes, it grew the metal in 19 of the 24 that did (RPBE in 4, and rev-vdW-DF2 in 2 if every adsorbate crowds every other), and wrongly in 3 of the 11 that didn't. It was off by 78 K (16%; +58 K) in 18 lowest reported temperatures of growth, against 47 K for guessing, and by 267 K (50%; +255 K) in 8 of decomposition, or 126 K (24%; +37 K) with graphite, against 86 K. Temperatures outside 50 to 650 °C count as those ends, and without graphite 9 of the 15 precursors didn't decompose below 650 °C. Most of the processes that grew the metal burn the ligands of Ru, Rh or Ir, and none confirms the model's growth from a chloride, or of a silicide or an aluminide. The model also missed our pass mark on published processes for Co, Cu, Ni, Pt, W and four nitrides, with no silicide or aluminide among them. They were listed beforehand, but the model was then changed after runs on closely related cycles, and a few weren't calculated. In rev-vdW-DF2 it grew the metal in 13 of 15 that did (7 if every adsorbate crowds every other, and 4 in RPBE), though two of those were only a Cu precursor's own decomposition. The count stayed at 13 until more of nitrogen's steps were added, which made it 14, but that came after these results had been seen, so the gain is no test. It grew the metal in just 2 of 12 more that had been set aside as poorer tests. It grew a conducting nitride in 2 of 10 that did, and only from 450 °C. Of 28 that gave an oxide, another nitride or nothing, it wrongly grew the conductor in 11 (4 with that crowding), and nothing in 14. With O₂ or O₃ as the only co-reactant, all 12 processes of Co, Cu, Ni and W really gave oxides, but it gave the metal in 7. It was off by a mean 122 K (23% of the absolute temperature; +89 K with its sign) in 11 lowest reported temperatures of growth, most of all on the nitrides, against 79 K for guessing their median. In 11 temperatures of decomposition, many only bounds and none on Cu or Ni, it was off by 264 K (51%; +264 K), or 135 K (26%; +84 K) with graphite, against 66 K. Those figures count as 650 °C the 2 that didn't grow below that, and the 7 that didn't decompose (1 with graphite)."], "members": [{"member": "CoSi(100)", "note": "None up to 923 K in rev-vdW-DF2, r²SCAN+rVV10, optB88-vdW and RPBE. With shared crowding, 373 K. Any metal from the precursor by itself grows at this compound face's rates, though it would soon cover the face, so such growth may be false. The precursor's carbon has no sink in the model's main runs, so any that stays shuts the face, and limits the growth by assumption. A lack of deposition by the precursor alone, or a window's upper end, is therefore no sign that it's stable. In the other limit, if its carbon can also become graphite with no barrier, which may be too easy, the precursor alone first goes on depositing at 125 °C in rev-vdW-DF2. Only bare C atoms and chains become graphite, so any other fragments can jam the face, and delay that by over 100 K."}, {"member": "CoSi₂(110)", "note": "None up to 923 K in rev-vdW-DF2, r²SCAN+rVV10 and optB88-vdW. With shared crowding, 323 K. The cycles already deposit from 323 K in rev-vdW-DF2 (solid SiO2), 323 K in r²SCAN+rVV10 (solid SiO2) and 323 K in optB88-vdW (solid SiO2), and only the favouring of that solid keeps this from counting. How much of it would form wasn't calculated. Any metal from the precursor by itself grows at this compound face's rates, though it would soon cover the face, so such growth may be false. The precursor's carbon has no sink in the model's main runs, so any that stays shuts the face, and limits the growth by assumption. A lack of deposition by the precursor alone, or a window's upper end, is therefore no sign that it's stable. In the other limit, if its carbon can also become graphite with no barrier, which may be too easy, the precursor alone first goes on depositing at 225 °C in rev-vdW-DF2. Only bare C atoms and chains become graphite, so any other fragments can jam the face, and delay that by over 100 K. In rev-vdW-DF2 at 100 to 400 °C a dose converts or removes nearly all of the main solid in the one layer within reach, so with a deeper reach it might go on.", "RPBE": 348.0}, {"member": "CoSi₂(111)", "note": "None up to 923 K in rev-vdW-DF2, r²SCAN+rVV10 and optB88-vdW. The cycles already deposit from 523 K in rev-vdW-DF2 (solid SiC), 448 K in r²SCAN+rVV10 (solid SiC) and 523 K in optB88-vdW (solid SiC), and only the favouring of that solid keeps this from counting. How much of it would form wasn't calculated. Any metal from the precursor by itself grows at this compound face's rates, though it would soon cover the face, so such growth may be false. The precursor's carbon has no sink in the model's main runs, so any that stays shuts the face, and limits the growth by assumption. A lack of deposition by the precursor alone, or a window's upper end, is therefore no sign that it's stable. In the other limit, if its carbon can also become graphite with no barrier, which may be too easy, the precursor alone first goes on depositing at 275 °C in rev-vdW-DF2. Only bare C atoms and chains become graphite, so any other fragments can jam the face, and delay that by over 100 K. In rev-vdW-DF2 at 375 °C a dose converts or removes nearly all of the main solid in the one layer within reach, so with a deeper reach it might go on.", "RPBE": 548.0}]}, {"quantity": "the lowest temperature at which the precursor by itself goes on depositing its metal, or a carbide, nitride, oxide or phosphide of it, in K", "methods_and_checks": ["Our own mean-field simulations of thermal ALD on one face of the film, every 25 °C from 50 to 650 °C, with rate constants from plane-wave DFT: rev-vdW-DF2's structures and vibrations, and each functional's single points. Doses are 10 Pa of the precursor for 2 s and 100 Pa of each co-reactant for 10 s. optB88-vdW is close kin to rev-vdW-DF2, and RPBE has no dispersion, which can give a molecule a false barrier to landing. The model has only the film's own surface and buries free carbon only where a quantity says so, so it can miss the decomposition that ends a real window. It assumes that by-products never return, so that an uphill cycle can run, that a dose of Si or B limits itself, and that just one layer of a compound film can react in a cycle, and mixes freely. It also assumes that H and a co-reactant's own species don't crowd the precursor's, though in DFT's layers they do. Many windows rest on that, so a note gives rev-vdW-DF2's value with shared crowding where it differs. Each cycle has its own list of steps, whose choice can change a carbon-bearing precursor's growth hundreds of times, and decide whether there is any. A full layer can jam, since a step's products need their whole size in it, which can give a false lack of growth. Growth can be very sensitive to those sizes: making one residue 7% smaller cut one cycle's a hundredfold, and giving fragments that differ only in H their own sizes, in place of one, moved some onsets by over 200 K, in several functionals alike. Growth counts as the film's where it's near its composition, the precursor doesn't go on depositing with its residues, and no one foreign solid stays favoured, with over one atom a nm² of its foreign elements on the face, through all the doses (in unlimited growth, the precursor's) of the last cycle, or of most of the last ones where they swing. One usually is after some dose, so a real film may be impure. Growth doesn't count as self-limited where a longer dose of the precursor, or of a co-reactant with Al or Zn, was found to raise the deposit steeply, to several layers. All four functionals put every checked deposition from a halide, a carbonyl or RuO4 too far uphill, by about half of its enthalpy's mean size, so a lack of growth, or etching, may be false even where they agree. This model missed our pass mark against published processes (70% of each outcome right, and temperatures within 50 K, better than guessing their median and 75% in order). So did an earlier version, whose cases guided its changes. It ran at its own doses, on flat faces, and is fitted to no case, but wasn't built blind to any. Growth counted, self-limited or not, at any temperature that the paper tried, unless one foreign solid stayed favoured. The figures are rev-vdW-DF2's. Its new cases are too few for a pass. Of 6 processes that grew the metal, it grew it in 3, but all of those are just old cases with one more dose. In 6 that grew an oxide or a nitride, it grew no metal, but nothing else either. For 7 precursors, its temperatures of decomposition were a mean 219 K from the published ones (42% of the absolute temperature; +162 K with its sign), or 120 K (23%; +40 K) if their carbon can become graphite, against 85 K for guessing their median. Many of the published ones are only upper bounds, and one is disputed. On the old cases, which are no test of the changes, it grew the metal in 19 of the 24 that did (RPBE in 4, and rev-vdW-DF2 in 2 if every adsorbate crowds every other), and wrongly in 3 of the 11 that didn't. It was off by 78 K (16%; +58 K) in 18 lowest reported temperatures of growth, against 47 K for guessing, and by 267 K (50%; +255 K) in 8 of decomposition, or 126 K (24%; +37 K) with graphite, against 86 K. Temperatures outside 50 to 650 °C count as those ends, and without graphite 9 of the 15 precursors didn't decompose below 650 °C. Most of the processes that grew the metal burn the ligands of Ru, Rh or Ir, and none confirms the model's growth from a chloride, or of a silicide or an aluminide. The model also missed our pass mark on published processes for Co, Cu, Ni, Pt, W and four nitrides, with no silicide or aluminide among them. They were listed beforehand, but the model was then changed after runs on closely related cycles, and a few weren't calculated. In rev-vdW-DF2 it grew the metal in 13 of 15 that did (7 if every adsorbate crowds every other, and 4 in RPBE), though two of those were only a Cu precursor's own decomposition. The count stayed at 13 until more of nitrogen's steps were added, which made it 14, but that came after these results had been seen, so the gain is no test. It grew the metal in just 2 of 12 more that had been set aside as poorer tests. It grew a conducting nitride in 2 of 10 that did, and only from 450 °C. Of 28 that gave an oxide, another nitride or nothing, it wrongly grew the conductor in 11 (4 with that crowding), and nothing in 14. With O₂ or O₃ as the only co-reactant, all 12 processes of Co, Cu, Ni and W really gave oxides, but it gave the metal in 7. It was off by a mean 122 K (23% of the absolute temperature; +89 K with its sign) in 11 lowest reported temperatures of growth, most of all on the nitrides, against 79 K for guessing their median. In 11 temperatures of decomposition, many only bounds and none on Cu or Ni, it was off by 264 K (51%; +264 K), or 135 K (26%; +84 K) with graphite, against 66 K. Those figures count as 650 °C the 2 that didn't grow below that, and the 7 that didn't decompose (1 with graphite)."], "members": [{"member": "CoSi(100)", "note": "Perhaps lower in RPBE. Any metal from the precursor by itself grows at this compound face's rates, though it would soon cover the face, so such growth may be false. The precursor's carbon has no sink in the model's main runs, so any that stays shuts the face, and limits the growth by assumption. A lack of deposition by the precursor alone, or a window's upper end, is therefore no sign that it's stable. In the other limit, if its carbon can also become graphite with no barrier, which may be too easy, the precursor alone first goes on depositing at 125 °C in rev-vdW-DF2. Only bare C atoms and chains become graphite, so any other fragments can jam the face, and delay that by over 100 K.", "rev-vdW-DF2": 398.0, "r²SCAN+rVV10": 398.0, "optB88-vdW": 398.0, "RPBE": 323.0}, {"member": "CoSi₂(110)", "note": "With shared crowding, 473 K. Any metal from the precursor by itself grows at this compound face's rates, though it would soon cover the face, so such growth may be false. The precursor's carbon has no sink in the model's main runs, so any that stays shuts the face, and limits the growth by assumption. A lack of deposition by the precursor alone, or a window's upper end, is therefore no sign that it's stable. In the other limit, if its carbon can also become graphite with no barrier, which may be too easy, the precursor alone first goes on depositing at 225 °C in rev-vdW-DF2. Only bare C atoms and chains become graphite, so any other fragments can jam the face, and delay that by over 100 K.", "rev-vdW-DF2": 498.0, "r²SCAN+rVV10": 448.0, "optB88-vdW": 448.0, "RPBE": 648.0}, {"member": "CoSi₂(111)", "note": "Any metal from the precursor by itself grows at this compound face's rates, though it would soon cover the face, so such growth may be false. The precursor's carbon has no sink in the model's main runs, so any that stays shuts the face, and limits the growth by assumption. A lack of deposition by the precursor alone, or a window's upper end, is therefore no sign that it's stable. In the other limit, if its carbon can also become graphite with no barrier, which may be too easy, the precursor alone first goes on depositing at 275 °C in rev-vdW-DF2. Only bare C atoms and chains become graphite, so any other fragments can jam the face, and delay that by over 100 K.", "rev-vdW-DF2": 548.0, "r²SCAN+rVV10": 473.0, "optB88-vdW": 548.0, "RPBE": 548.0}], "agreement": {"all methods but RPBE": {"on_each_member's_sign": {"agree": 3, "disagree": 0}, "on_each_pair's_order": {"agree": 2, "disagree": 0, "too_close_to_tell": 1}}, "all methods": {"on_each_member's_sign": {"agree": 3, "disagree": 0}, "on_each_pair's_order": {"agree": 2, "disagree": 1}}, "r²SCAN+rVV10 against rev-vdW-DF2": {"on_each_member's_sign": {"agree": 3, "disagree": 0}, "on_each_pair's_order": {"agree": 2, "disagree": 0, "too_close_to_tell": 1}, "mean_difference": -41.7, "mean_absolute_difference_as_percent_of_the_mean_size": 8.7, "mean_absolute_difference_in_changes_between_members_as_percent_of_their_mean_size": 50.0}, "optB88-vdW against rev-vdW-DF2": {"on_each_member's_sign": {"agree": 3, "disagree": 0}, "on_each_pair's_order": {"agree": 3, "disagree": 0}, "mean_difference": -16.7, "mean_absolute_difference_as_percent_of_the_mean_size": 3.5, "mean_absolute_difference_in_changes_between_members_as_percent_of_their_mean_size": 33.3}, "RPBE against rev-vdW-DF2": {"on_each_member's_sign": {"agree": 3, "disagree": 0}, "on_each_pair's_order": {"agree": 2, "disagree": 1}, "mean_absolute_difference_as_percent_of_the_mean_size": 15.6, "mean_absolute_difference_in_changes_between_members_as_percent_of_their_mean_size": 150.0}}}, {"quantity": "the lowest temperature at which the precursor by itself goes on depositing if its carbon can also become graphite with no barrier, in K", "methods_and_checks": ["Our own mean-field simulations of thermal ALD on one face of the film, every 25 °C from 50 to 650 °C, with rate constants from plane-wave DFT: rev-vdW-DF2's structures and vibrations, and each functional's single points. Doses are 10 Pa of the precursor for 2 s and 100 Pa of each co-reactant for 10 s. optB88-vdW is close kin to rev-vdW-DF2, and RPBE has no dispersion, which can give a molecule a false barrier to landing. The model has only the film's own surface and buries free carbon only where a quantity says so, so it can miss the decomposition that ends a real window. It assumes that by-products never return, so that an uphill cycle can run, that a dose of Si or B limits itself, and that just one layer of a compound film can react in a cycle, and mixes freely. It also assumes that H and a co-reactant's own species don't crowd the precursor's, though in DFT's layers they do. Many windows rest on that, so a note gives rev-vdW-DF2's value with shared crowding where it differs. Each cycle has its own list of steps, whose choice can change a carbon-bearing precursor's growth hundreds of times, and decide whether there is any. A full layer can jam, since a step's products need their whole size in it, which can give a false lack of growth. Growth can be very sensitive to those sizes: making one residue 7% smaller cut one cycle's a hundredfold, and giving fragments that differ only in H their own sizes, in place of one, moved some onsets by over 200 K, in several functionals alike. Growth counts as the film's where it's near its composition, the precursor doesn't go on depositing with its residues, and no one foreign solid stays favoured, with over one atom a nm² of its foreign elements on the face, through all the doses (in unlimited growth, the precursor's) of the last cycle, or of most of the last ones where they swing. One usually is after some dose, so a real film may be impure. Growth doesn't count as self-limited where a longer dose of the precursor, or of a co-reactant with Al or Zn, was found to raise the deposit steeply, to several layers. All four functionals put every checked deposition from a halide, a carbonyl or RuO4 too far uphill, by about half of its enthalpy's mean size, so a lack of growth, or etching, may be false even where they agree. This model missed our pass mark against published processes (70% of each outcome right, and temperatures within 50 K, better than guessing their median and 75% in order). So did an earlier version, whose cases guided its changes. It ran at its own doses, on flat faces, and is fitted to no case, but wasn't built blind to any. Growth counted, self-limited or not, at any temperature that the paper tried, unless one foreign solid stayed favoured. The figures are rev-vdW-DF2's. Its new cases are too few for a pass. Of 6 processes that grew the metal, it grew it in 3, but all of those are just old cases with one more dose. In 6 that grew an oxide or a nitride, it grew no metal, but nothing else either. For 7 precursors, its temperatures of decomposition were a mean 219 K from the published ones (42% of the absolute temperature; +162 K with its sign), or 120 K (23%; +40 K) if their carbon can become graphite, against 85 K for guessing their median. Many of the published ones are only upper bounds, and one is disputed. On the old cases, which are no test of the changes, it grew the metal in 19 of the 24 that did (RPBE in 4, and rev-vdW-DF2 in 2 if every adsorbate crowds every other), and wrongly in 3 of the 11 that didn't. It was off by 78 K (16%; +58 K) in 18 lowest reported temperatures of growth, against 47 K for guessing, and by 267 K (50%; +255 K) in 8 of decomposition, or 126 K (24%; +37 K) with graphite, against 86 K. Temperatures outside 50 to 650 °C count as those ends, and without graphite 9 of the 15 precursors didn't decompose below 650 °C. Most of the processes that grew the metal burn the ligands of Ru, Rh or Ir, and none confirms the model's growth from a chloride, or of a silicide or an aluminide. The model also missed our pass mark on published processes for Co, Cu, Ni, Pt, W and four nitrides, with no silicide or aluminide among them. They were listed beforehand, but the model was then changed after runs on closely related cycles, and a few weren't calculated. In rev-vdW-DF2 it grew the metal in 13 of 15 that did (7 if every adsorbate crowds every other, and 4 in RPBE), though two of those were only a Cu precursor's own decomposition. The count stayed at 13 until more of nitrogen's steps were added, which made it 14, but that came after these results had been seen, so the gain is no test. It grew the metal in just 2 of 12 more that had been set aside as poorer tests. It grew a conducting nitride in 2 of 10 that did, and only from 450 °C. Of 28 that gave an oxide, another nitride or nothing, it wrongly grew the conductor in 11 (4 with that crowding), and nothing in 14. With O₂ or O₃ as the only co-reactant, all 12 processes of Co, Cu, Ni and W really gave oxides, but it gave the metal in 7. It was off by a mean 122 K (23% of the absolute temperature; +89 K with its sign) in 11 lowest reported temperatures of growth, most of all on the nitrides, against 79 K for guessing their median. In 11 temperatures of decomposition, many only bounds and none on Cu or Ni, it was off by 264 K (51%; +264 K), or 135 K (26%; +84 K) with graphite, against 66 K. Those figures count as 650 °C the 2 that didn't grow below that, and the 7 that didn't decompose (1 with graphite)."], "members": [{"member": "CoSi(100)", "note": "Perhaps lower in RPBE. Any metal from the precursor by itself grows at this compound face's rates, though it would soon cover the face, so such growth may be false. The precursor's carbon has no sink in the model's main runs, so any that stays shuts the face, and limits the growth by assumption. A lack of deposition by the precursor alone, or a window's upper end, is therefore no sign that it's stable. In the other limit, if its carbon can also become graphite with no barrier, which may be too easy, the precursor alone first goes on depositing at 125 °C in rev-vdW-DF2. Only bare C atoms and chains become graphite, so any other fragments can jam the face, and delay that by over 100 K.", "rev-vdW-DF2": 398.0, "r²SCAN+rVV10": 398.0, "optB88-vdW": 398.0, "RPBE": 323.0}, {"member": "CoSi₂(110)", "note": "With shared crowding, 473 K. Any metal from the precursor by itself grows at this compound face's rates, though it would soon cover the face, so such growth may be false. The precursor's carbon has no sink in the model's main runs, so any that stays shuts the face, and limits the growth by assumption. A lack of deposition by the precursor alone, or a window's upper end, is therefore no sign that it's stable. In the other limit, if its carbon can also become graphite with no barrier, which may be too easy, the precursor alone first goes on depositing at 225 °C in rev-vdW-DF2. Only bare C atoms and chains become graphite, so any other fragments can jam the face, and delay that by over 100 K.", "rev-vdW-DF2": 498.0, "r²SCAN+rVV10": 448.0, "optB88-vdW": 448.0, "RPBE": 648.0}, {"member": "CoSi₂(111)", "note": "Any metal from the precursor by itself grows at this compound face's rates, though it would soon cover the face, so such growth may be false. The precursor's carbon has no sink in the model's main runs, so any that stays shuts the face, and limits the growth by assumption. A lack of deposition by the precursor alone, or a window's upper end, is therefore no sign that it's stable. In the other limit, if its carbon can also become graphite with no barrier, which may be too easy, the precursor alone first goes on depositing at 275 °C in rev-vdW-DF2. Only bare C atoms and chains become graphite, so any other fragments can jam the face, and delay that by over 100 K.", "rev-vdW-DF2": 548.0, "r²SCAN+rVV10": 473.0, "optB88-vdW": 548.0, "RPBE": 548.0}], "agreement": {"all methods but RPBE": {"on_each_member's_sign": {"agree": 3, "disagree": 0}, "on_each_pair's_order": {"agree": 2, "disagree": 0, "too_close_to_tell": 1}}, "all methods": {"on_each_member's_sign": {"agree": 3, "disagree": 0}, "on_each_pair's_order": {"agree": 2, "disagree": 1}}, "r²SCAN+rVV10 against rev-vdW-DF2": {"on_each_member's_sign": {"agree": 3, "disagree": 0}, "on_each_pair's_order": {"agree": 2, "disagree": 0, "too_close_to_tell": 1}, "mean_difference": -41.7, "mean_absolute_difference_as_percent_of_the_mean_size": 8.7, "mean_absolute_difference_in_changes_between_members_as_percent_of_their_mean_size": 50.0}, "optB88-vdW against rev-vdW-DF2": {"on_each_member's_sign": {"agree": 3, "disagree": 0}, "on_each_pair's_order": {"agree": 3, "disagree": 0}, "mean_difference": -16.7, "mean_absolute_difference_as_percent_of_the_mean_size": 3.5, "mean_absolute_difference_in_changes_between_members_as_percent_of_their_mean_size": 33.3}, "RPBE against rev-vdW-DF2": {"on_each_member's_sign": {"agree": 3, "disagree": 0}, "on_each_pair's_order": {"agree": 2, "disagree": 1}, "mean_absolute_difference_as_percent_of_the_mean_size": 15.6, "mean_absolute_difference_in_changes_between_members_as_percent_of_their_mean_size": 150.0}}}, {"quantity": "the width of the film's window of self-limited growth up to 400 °C, in K (25 for each temperature in it)", "methods_and_checks": ["Our own mean-field simulations of thermal ALD on one face of the film, every 25 °C from 50 to 650 °C, with rate constants from plane-wave DFT: rev-vdW-DF2's structures and vibrations, and each functional's single points. Doses are 10 Pa of the precursor for 2 s and 100 Pa of each co-reactant for 10 s. optB88-vdW is close kin to rev-vdW-DF2, and RPBE has no dispersion, which can give a molecule a false barrier to landing. The model has only the film's own surface and buries free carbon only where a quantity says so, so it can miss the decomposition that ends a real window. It assumes that by-products never return, so that an uphill cycle can run, that a dose of Si or B limits itself, and that just one layer of a compound film can react in a cycle, and mixes freely. It also assumes that H and a co-reactant's own species don't crowd the precursor's, though in DFT's layers they do. Many windows rest on that, so a note gives rev-vdW-DF2's value with shared crowding where it differs. Each cycle has its own list of steps, whose choice can change a carbon-bearing precursor's growth hundreds of times, and decide whether there is any. A full layer can jam, since a step's products need their whole size in it, which can give a false lack of growth. Growth can be very sensitive to those sizes: making one residue 7% smaller cut one cycle's a hundredfold, and giving fragments that differ only in H their own sizes, in place of one, moved some onsets by over 200 K, in several functionals alike. Growth counts as the film's where it's near its composition, the precursor doesn't go on depositing with its residues, and no one foreign solid stays favoured, with over one atom a nm² of its foreign elements on the face, through all the doses (in unlimited growth, the precursor's) of the last cycle, or of most of the last ones where they swing. One usually is after some dose, so a real film may be impure. Growth doesn't count as self-limited where a longer dose of the precursor, or of a co-reactant with Al or Zn, was found to raise the deposit steeply, to several layers. All four functionals put every checked deposition from a halide, a carbonyl or RuO4 too far uphill, by about half of its enthalpy's mean size, so a lack of growth, or etching, may be false even where they agree. This model missed our pass mark against published processes (70% of each outcome right, and temperatures within 50 K, better than guessing their median and 75% in order). So did an earlier version, whose cases guided its changes. It ran at its own doses, on flat faces, and is fitted to no case, but wasn't built blind to any. Growth counted, self-limited or not, at any temperature that the paper tried, unless one foreign solid stayed favoured. The figures are rev-vdW-DF2's. Its new cases are too few for a pass. Of 6 processes that grew the metal, it grew it in 3, but all of those are just old cases with one more dose. In 6 that grew an oxide or a nitride, it grew no metal, but nothing else either. For 7 precursors, its temperatures of decomposition were a mean 219 K from the published ones (42% of the absolute temperature; +162 K with its sign), or 120 K (23%; +40 K) if their carbon can become graphite, against 85 K for guessing their median. Many of the published ones are only upper bounds, and one is disputed. On the old cases, which are no test of the changes, it grew the metal in 19 of the 24 that did (RPBE in 4, and rev-vdW-DF2 in 2 if every adsorbate crowds every other), and wrongly in 3 of the 11 that didn't. It was off by 78 K (16%; +58 K) in 18 lowest reported temperatures of growth, against 47 K for guessing, and by 267 K (50%; +255 K) in 8 of decomposition, or 126 K (24%; +37 K) with graphite, against 86 K. Temperatures outside 50 to 650 °C count as those ends, and without graphite 9 of the 15 precursors didn't decompose below 650 °C. Most of the processes that grew the metal burn the ligands of Ru, Rh or Ir, and none confirms the model's growth from a chloride, or of a silicide or an aluminide. The model also missed our pass mark on published processes for Co, Cu, Ni, Pt, W and four nitrides, with no silicide or aluminide among them. They were listed beforehand, but the model was then changed after runs on closely related cycles, and a few weren't calculated. In rev-vdW-DF2 it grew the metal in 13 of 15 that did (7 if every adsorbate crowds every other, and 4 in RPBE), though two of those were only a Cu precursor's own decomposition. The count stayed at 13 until more of nitrogen's steps were added, which made it 14, but that came after these results had been seen, so the gain is no test. It grew the metal in just 2 of 12 more that had been set aside as poorer tests. It grew a conducting nitride in 2 of 10 that did, and only from 450 °C. Of 28 that gave an oxide, another nitride or nothing, it wrongly grew the conductor in 11 (4 with that crowding), and nothing in 14. With O₂ or O₃ as the only co-reactant, all 12 processes of Co, Cu, Ni and W really gave oxides, but it gave the metal in 7. It was off by a mean 122 K (23% of the absolute temperature; +89 K with its sign) in 11 lowest reported temperatures of growth, most of all on the nitrides, against 79 K for guessing their median. In 11 temperatures of decomposition, many only bounds and none on Cu or Ni, it was off by 264 K (51%; +264 K), or 135 K (26%; +84 K) with graphite, against 66 K. Those figures count as 650 °C the 2 that didn't grow below that, and the 7 that didn't decompose (1 with graphite)."], "members": [{"member": "CoSi(100)", "note": "With shared crowding, 25 K. Any metal from the precursor by itself grows at this compound face's rates, though it would soon cover the face, so such growth may be false. The precursor's carbon has no sink in the model's main runs, so any that stays shuts the face, and limits the growth by assumption. A lack of deposition by the precursor alone, or a window's upper end, is therefore no sign that it's stable. In the other limit, if its carbon can also become graphite with no barrier, which may be too easy, the precursor alone first goes on depositing at 125 °C in rev-vdW-DF2. Only bare C atoms and chains become graphite, so any other fragments can jam the face, and delay that by over 100 K.", "rev-vdW-DF2": 0.0, "r²SCAN+rVV10": 0.0, "optB88-vdW": 0.0, "RPBE": 0.0}, {"member": "CoSi₂(110)", "note": "With shared crowding, 225 K. Any metal from the precursor by itself grows at this compound face's rates, though it would soon cover the face, so such growth may be false. The precursor's carbon has no sink in the model's main runs, so any that stays shuts the face, and limits the growth by assumption. A lack of deposition by the precursor alone, or a window's upper end, is therefore no sign that it's stable. In the other limit, if its carbon can also become graphite with no barrier, which may be too easy, the precursor alone first goes on depositing at 225 °C in rev-vdW-DF2. Only bare C atoms and chains become graphite, so any other fragments can jam the face, and delay that by over 100 K. In rev-vdW-DF2 at 100 to 400 °C a dose converts or removes nearly all of the main solid in the one layer within reach, so with a deeper reach it might go on.", "rev-vdW-DF2": 0.0, "r²SCAN+rVV10": 0.0, "optB88-vdW": 0.0, "RPBE": 325.0}, {"member": "CoSi₂(111)", "note": "Any metal from the precursor by itself grows at this compound face's rates, though it would soon cover the face, so such growth may be false. The precursor's carbon has no sink in the model's main runs, so any that stays shuts the face, and limits the growth by assumption. A lack of deposition by the precursor alone, or a window's upper end, is therefore no sign that it's stable. In the other limit, if its carbon can also become graphite with no barrier, which may be too easy, the precursor alone first goes on depositing at 275 °C in rev-vdW-DF2. Only bare C atoms and chains become graphite, so any other fragments can jam the face, and delay that by over 100 K. In rev-vdW-DF2 at 375 °C a dose converts or removes nearly all of the main solid in the one layer within reach, so with a deeper reach it might go on.", "rev-vdW-DF2": 0.0, "r²SCAN+rVV10": 0.0, "optB88-vdW": 0.0}]}]}